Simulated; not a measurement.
{"property": "ideal shear strength", "host": "ZrO2", "host_structure": "baddeleyite", "load": "shear on (0 1 1) along [1 0 0]", "series": ["Ideal strengths of baddeleyite ZrO2", "The ideal strength of baddeleyite crystals in shear on (0 1 1) along [1 0 0]"], "definition": "The crystal's (0 1 1) planes, whose normal is z, are sheared evenly towards [1 0 0], which is x, with its atoms and the other five stresses relaxed. The ideal strength is the first peak of the true stress against the engineering strain, along a path that keeps the cell's periodicity and the symmetry that the load leaves. It is an upper bound for a crystal with no defects, and real ones usually fail far below it.", "method": "r²SCAN, PBEsol and RPBE each relaxed the crystal and followed its own path, in VASP 6.6.1 (a patched build), in a cell of 12 atoms with 128 k-points and Gaussian smearing of 0.07 eV. All values are from plane waves to 600 eV and the PAW datasets Zr_sv_GW and O_GW_new. Stresses were corrected for the basis's Pulay stress. An optimiser of ours relaxed whatever the load's symmetry leaves free, until what was left should change the stress by about 1% or 0.02 GPa, though a point, even the peak, can be some 6% high where the crystal is about to give way. The highest point was then nudged, within that symmetry, and relaxed again more tightly. A fall of under 2% or 0.03 GPa isn't counted as a peak. The peak is the highest calculated point, so its strain can be off by half a step, and its stress can be about 2% low. HSE06 is a single point at r²SCAN's peak, on 20 k-points. Its stress is the slope of its energy along that path, with r²SCAN's change to the finer mesh added, so it only estimates its own peak. The runs had no spin. r²SCAN's path was tested near its highest stress, and further back if it was unstable there. The test took the phonons by finite displacements (Phonopy), at Γ alone, and long waves in every direction from the elastic constants under that stress. It misses instabilities at other wavevectors, and any that has healed by that strain. Wavevectors are in the conventional cell's reciprocal vectors. Gaps are those on the k-mesh. There is no spin–orbit coupling, zero-point motion or temperature.", "known_errors": "On the cases calculated so far, the main method missed its check against published measurements, most of them taken from abstracts or at second hand: a crystal's lowest limit in shear differed from the stress at an indenter's first pop-in by 38% (1.9 GPa) at the median of 22 crystals, and was the higher in 12, and the order was right in 83% of the pairs whose measurements differ by over 30%. In a sample of cases, a finer k-mesh with less smearing moved most peaks by under 1%, but several metals' by up to 7%. Where a curve pauses, the mesh can also decide whether that pause counts as the first peak, and so change the value severalfold. Single points in a second code, our DFT code, on the same structures gave most peak stresses within 2%, and all over 1 GPa within 6%. Where PBEsol's peak was estimated in the same way as HSE06's, as a test, it missed that functional's own by 1% at the median, but by over 10% in a few cases.", "doubts": ["Some of these results are doubtful; see the notes after them."], "peak_stress_GPa": {"r2SCAN": 11.6, "PBEsol": 12.4, "RPBE": 5.75, "HSE06": 11.6}, "agreement": "The methods span 6.65 GPa, or 64% of their mean size.", "strain_at_the_peak_percent": {"r2SCAN": 14.0, "PBEsol": 15.8, "RPBE": 9.3}, "how_the_path_ends": {"r2SCAN": "The stress falls steeply or the crystal gives way between the peak and a strain of 14.4%.", "PBEsol": "The stress falls steeply or the crystal gives way between the peak and a strain of 16.2%.", "RPBE": "The stress passes through a smooth peak."}, "earlier_instability": "In r²SCAN no tested phonon or long wave is clearly unstable at a strain of 14.0%, where the stress is 100% of its highest.", "peak_stress_over_modulus_under_this_load_r2SCAN": 0.119, "unstrained_crystal": {"space_group": "P2_1/c (14)", "conventional_cell_to_which_the_indices_refer": {"r2SCAN": {"a_ang": 5.154, "b_ang": 5.225, "c_ang": 5.331, "beta": 99.4}, "PBEsol": {"a_ang": 5.13, "b_ang": 5.212, "c_ang": 5.297, "beta": 99.61}, "RPBE": {"a_ang": 5.229, "b_ang": 5.27, "c_ang": 5.431, "beta": 99.72}}, "modulus_under_this_load_from_the_elastic_constants_r2SCAN_GPa": 97, "the_same_from_a_parabola_through_the_path's_first_three_points_r2SCAN_GPa": 96, "structure_r2SCAN": {"cell_ang": [[5.154, 0.0, 0.0], [0.0, 3.683, 3.707], [-0.871, -3.731, 3.707]], "atoms_ang": ["Zr 1.240 -0.628 0.933", "Zr 3.478 0.913 3.085", "Zr 3.043 0.580 6.481", "Zr 0.805 -0.962 4.329", "O 0.054 -0.061 2.512", "O 4.665 2.488 3.662", "O 4.229 0.013 4.902", "O -0.381 -2.536 3.752", "O 1.902 1.006 4.578", "O 2.817 0.865 1.036", "O 2.382 -1.054 2.836", "O 1.466 -0.913 6.378"]}}, "path_r2SCAN": {"columns": ["strain_percent", "stress_GPa", "energy_meV_per_atom", "volume_change_percent", "strain_along_z_percent", "the_Zr–O_bond_that_stretches_most_ang", "gap_eV"], "rows": ["0.0 | 0.0 | 0.0 | 0.0 | 0.0 | 2.259 | 4.14", "1.4 | 1.34 | 0.7 | -0.2 | 0.1 | 2.276 | 4.17", "3.5 | 3.3 | 4.3 | -0.5 | 0.2 | 2.3 | 4.24", "7.0 | 6.43 | 16.9 | -1.0 | 0.4 | 2.348 | 4.34", "10.5 | 9.28 | 37.2 | -1.5 | 0.5 | 2.405 | 4.28", "12.2 | 10.5 | 50.0 | -1.6 | 0.7 | 2.444 | 4.24", "14.0 | 11.6 | 64.0 | -1.4 | 1.0 | 2.506 | 4.19"]}, "tests_of_stability_r2SCAN": {"columns": ["strain_percent", "lowest_phonon", "stiffness_of_the_softest_long_wave_GPa"], "rows": ["14.0 | 3.84 THz at Γ | 19.2"]}, "path_PBEsol_strain_percent_and_stress_GPa": "0.0 0.0; 1.4 1.31; 3.5 3.21; 7.0 6.19; 10.5 8.96; 12.2 10.2; 14.0 11.5; 15.8 12.4", "path_RPBE_strain_percent_and_stress_GPa": "0.0 0.01; 1.4 1.17; 3.5 2.81; 7.0 5.08; 8.8 5.7; 9.3 5.75; 10.5 5.55", "at_the_highest_stress_r2SCAN": {"space_group": "P-1 (2)", "stresses_xx_yy_zz_yz_xz_xy_GPa_tension_positive": [0.0, -0.01, -0.01, 0.0, 11.6, 0.0], "bonds_in_the_cell_with_their_lengths_unstrained_and_here_ang": ["2 Zr–O: 2.26 to 2.51", "2 Zr–O: 2.16 to 2.35", "1 O–O: 2.59 to 2.70", "2 Zr–O: 2.16 to 2.23", "2 Zr–O: 2.15 to 2.21", "2 Zr–O: 2.05 to 2.10", "2 O–O: 2.55 to 2.60", "8 more sets", "2 Zr–O: 2.17 to 2.11", "2 Zr–O: 2.27 to 2.20", "2 Zr–O: 2.27 to 2.18"], "structure": {"cell_ang": [[5.049, 0.0, 0.0], [0.401, 3.723, 3.745], [-0.214, -3.665, 3.745]], "atoms_ang": ["Zr 1.293 -0.665 0.905", "Zr 3.783 0.968 3.045", "Zr 3.943 0.723 6.585", "Zr 1.453 -0.910 4.445", "O 0.513 0.137 2.565", "O 4.913 2.548 3.855", "O 4.722 -0.079 4.926", "O 0.323 -2.489 3.635", "O 2.403 1.064 4.638", "O 2.832 0.889 1.056", "O 2.832 -1.006 2.853", "O 2.404 -0.831 6.435"]}}, "gaps_there_on_HSE06's_mesh_eV": {"HSE06": 5.25, "r2SCAN": 4.19}, "notes_on_the_results": {"doubts": ["The functionals peak at very different strains, so they may not fail in the same way."]}, "run_times": ["r²SCAN relaxation of the crystal, in VASP (12 atoms): 564 s on 32 vCPUs (AMD EPYC).", "r²SCAN relaxations along the path, in VASP, 4 runs (12 atoms): 1,089 to 3,164 s each on 32 vCPUs (AMD EPYC).", "HSE06 single point at the peak, in VASP (12 atoms): 837 s on 32 vCPUs (AMD EPYC).", "r²SCAN single point at the peak, in VASP (12 atoms): 31 s on 32 vCPUs (AMD EPYC).", "r²SCAN phonons and stiffness of the unstrained crystal, in VASP (24 atoms): 2,912 s on 32 vCPUs (AMD EPYC).", "r²SCAN phonons and stiffness of the strained crystal, in VASP (12 atoms): 2,483 s on 32 vCPUs (AMD EPYC).", "PBEsol relaxation of the crystal, in VASP (12 atoms): 234 s on 32 vCPUs (Intel Xeon).", "PBEsol relaxations along the path, in VASP, 3 runs (12 atoms): 237 to 1,444 s each on 32 vCPUs (AMD EPYC).", "RPBE relaxation of the crystal, in VASP (12 atoms): 191 s on 32 vCPUs (Intel Xeon).", "RPBE relaxations along the path, in VASP, 2 runs (12 atoms): 445 to 1,223 s each on 32 vCPUs (AMD EPYC, Intel Xeon)."]}